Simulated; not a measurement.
{"formula": "CsKCuSb", "space_group": "Cmcm", "property": "Bader charges", "method": {"name": "r²SCAN+rVV10, with Bader's analysis of the density", "program": "our DFT code", "known_error": "In our tests on over 100 crystals, our DFT code's and VASP's mean charges of an element differed by 0.01 e in the median, and by about 0.3 e at most, in perchlorates, where our DFT code's match a calculation with all the electrons."}, "notes": ["A Bader charge is not an oxidation state: in a salt it's usually smaller, and in an alloy it also counts how the atoms share the space.", "Our own script averages the atoms' charges, and gives any maximum of the density on a bond between two like atoms of a non-metal or metalloid to those atoms.", "The values leave out spin–orbit coupling.", "The remaining notes are on the crystal's structure and ground state.", "Without spin–orbit coupling, a narrow gap in r²SCAN+rVV10 of a compound of Sb, Te, Hg or Tl can be too wide as well as too narrow."], "values": {"mean_charges_e": {"Cs": 0.69, "K": 0.74, "Cu": -0.22, "Sb": -1.21}, "mean_basin_volumes_Å3": {"Cs": 39.5, "K": 23.2, "Cu": 22.9, "Sb": 53.0}}, "structure": {"cell": {"a": 6.087, "b": 14.523, "c": 6.273}, "sites": [["Cs", "4c", 0, 0.4191, 0.25], ["K", "4c", 0, 0.7624, 0.25], ["Cu", "4a", 0, 0, 0], ["Sb", "4c", 0, 0.1325, 0.25]], "relaxed_in": "r²SCAN+rVV10", "starting_structure": "a guess, made by putting other elements into a known structure and scaling its cell"}, "ground_state": {"method": "r²SCAN+rVV10", "program": "our DFT code", "energy_above_hull_meV_per_atom": 34, "magnetic_order": "none"}, "notes_on_the_results": {"notes": ["The remaining notes are on the crystal's structure and ground state.", "The crystal's relaxation began in space group P2_1/m with 8 atoms in the primitive cell, and ended within 0.03 Å of the higher symmetry of space group Cmcm."]}, "run_times": {"this_property": ["Our DFT code, r²SCAN+rVV10 single point with Bader charges (8 atoms, 150 k-points): 34 s on 4 vCPUs (Intel Xeon)."]}}